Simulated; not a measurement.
{"formula": "Ce3AmS6", "space_group": "P2_1/m", "property": "a calculation that gave no result", "of": {"calculation": "relaxation and ground state"}, "method": {"name": "r²SCAN+rVV10", "program": "dft"}, "structure": {"left_out_as_possibly_compressed": true, "relaxed_in": null, "starting_structure": "a guess, made by putting other elements into another crystal's structure, with its cell estimated from like compounds, by learned potentials and a fit to DFT's volumes"}, "notes_on_the_results": {"notes": ["It was stopped before it finished."]}, "run_times": {"relaxation_and_ground_state": ["r²SCAN+rVV10 single point, with its SCF unconverged, 20 runs (spin-polarised): from 2.4 min (20 atoms, 18 k-points) to 1.8 h (40 atoms, 48 k-points, light settings) on 16 vCPUs, summing to 9.6 h.", "r²SCAN+rVV10 single point, 26 runs (spin-polarised): from 3.0 min (20 atoms, 90 k-points, light settings) to 2.1 h (40 atoms, 48 k-points, light settings) on 16 vCPUs, summing to 12 h.", "r²SCAN+rVV10 single point, 16 runs (40 atoms, spin-polarised, light settings): from 34 min to 85 min (both of those: 60 k-points) on 32 vCPUs (Intel Xeon), summing to 18 h.", "r²SCAN+rVV10 relaxation, with its SCF unconverged, 2 runs (20 atoms, spin-polarised): 7.9 min (84 k-points) and 13 min (180 k-points) on 16 vCPUs (Intel Xeon).", "r²SCAN+rVV10 relaxation, 2 runs (20 atoms, spin-polarised, 7 steps): 64 min (84 k-points) and 92 min (180 k-points) on 32 vCPUs (Intel Xeon).", "Together these used 989 vCPU-hours."]}}